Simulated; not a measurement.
{"formula": "FrCmSe2", "space_group": "R-3m", "property": "effective masses", "method": {"name": "r²SCAN+rVV10 without spin–orbit coupling or phonons, as the bare bands' conductivity masses, averaged over each edge's carriers at 300 K", "program": "The DFT code and BoltzTraP2 26.3.1", "known_error": "We have no test on magnets or on f bands, whose masses depend strongly on the functional."}, "notes": ["A carrier's mass is the harmonic mean over directions.", "The distance to the next band is the least at one k-point, among the states within 0.1 eV of the edge.", "The masses are averaged over magnetic domains.", "The moments are held in their order, which a real crystal may have lost at 300 K. Another order, even of nearly the same energy, can halve or double a heavy mass.", "In reality an actinide's 5f bands are much changed by spin–orbit coupling and by correlation, which are left out, so the figures for any edge that is made of them are only a rough guide.", "The remaining notes are on the crystal's structure and ground state.", "Nearly all the compounds of Cm and Fr from which the hull is built are copies of like elements' compounds, so a missing competing phase is likelier than usual.", "The gap in r²SCAN+rVV10 is typically 20 to 30% too narrow, by our tests.", "With spin–orbit coupling a gap in r²SCAN+rVV10 is usually too narrow, so it needn't be nearer the real one than the gap without.", "r²SCAN+rVV10 can choose the wrong magnetic order, or give one to a crystal that really has none."], "values": {"electron_mass_mₑ": 0.52, "electron_masses_by_direction_mₑ": {"in the ab plane": 0.48, "along c": 0.62}, "electron_density_of_states_mass_mₑ": 0.87, "effective_density_of_conduction_states_at_300_K_per_cm3": 2e+19, "distance_to_the_next_conduction_band_of_its_spin_eV": 0.3, "hole_mass_mₑ": 0.91, "hole_masses_by_direction_mₑ": {"in the ab plane": 0.63, "along c": 8.8}, "hole_density_of_states_mass_mₑ": 1.5, "effective_density_of_valence_states_at_300_K_per_cm3": 4.8e+19, "distance_to_the_next_valence_band_of_its_spin_eV": 0.01}, "structure": {"cell": {"a": 4.308, "c": 25.478}, "sites": [["Fr", "3a", 0, 0, 0], ["Cm", "3b", 0, 0, 0.5], ["Se", "6c", 0, 0, 0.2285]], "relaxed_in": "r²SCAN+rVV10", "starting_structure": "a guess, made by putting other elements into another crystal's structure, with its cell estimated from like compounds, by learned potentials and a fit to DFT's volumes"}, "ground_state": {"method": "r²SCAN+rVV10", "program": "dft", "energy_above_hull_meV_per_atom": 0, "magnetic_order": "antiferromagnetic"}, "notes_on_the_results": {"notes": ["The magnetic cell is twice as large as the crystal's primitive cell. That folds the bands, so the next band can be the same one, brought from another wavevector."]}, "run_times": {"this_property": ["r²SCAN+rVV10 single point with band energies, 6 runs (8 atoms, 196 k-points, spin-polarised): from 36 s (bands at 52 k-points) to 2.0 min (bands at 320 k-points) on 16 vCPUs, summing to 6.8 min.", "BoltzTraP2, band interpolation and Boltzmann transport (8 atoms, 10 bands, 623 irreducible k-points): 45 s on 4 vCPUs (AMD EPYC).", "Together these used 1.9 vCPU-hours."]}}